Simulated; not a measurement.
{"formula": "Lu3ScO6", "space_group": "R-3", "property": "Bader charges", "method": {"name": "r²SCAN, with Bader's analysis of the density", "program": "our DFT code", "known_error": "In our tests on over 100 crystals, our DFT code's and VASP's mean charges of an element differed by 0.01 e in the median, and by about 0.3 e at most, in perchlorates, where our DFT code's match a calculation with all the electrons."}, "notes": ["A Bader charge is not an oxidation state: in a salt it's usually smaller, and in an alloy it also counts how the atoms share the space.", "Our own script averages the atoms' charges, and gives any maximum of the density on a bond between two like atoms of a non-metal or metalloid to those atoms.", "The remaining notes are on the crystal's structure and ground state.", "The gap in r²SCAN is typically 20 to 30% too narrow, by our tests."], "structure": {"cell": {"a": 9.266, "c": 10.786}, "sites": [["Lu", "18f", 0.0411, 0.2666, 0.2062], ["Sc", "3a", 0, 0, 0], ["Sc", "3b", 0, 0, 0.5], ["O", "18f", 0.0258, 0.2112, 0.4024], ["O", "18f", 0.0279, 0.1865, 0.8771]], "relaxed_in": "r²SCAN", "starting_structure": "a guess, made by putting other elements into another crystal's structure, and relaxing or resizing it with learned potentials"}, "values": {"mean_charges_e": {"Lu": 2.18, "Sc": 2.09, "O": -1.44}, "mean_basin_volumes_Å3": {"Lu": 12.3, "Sc": 8.3, "O": 14.7}}, "ground_state": {"method": "r²SCAN", "program": "our DFT code", "energy_above_hull_meV_per_atom": 0, "magnetic_order": "none"}, "run_times": {"this_property": ["Our DFT code, r²SCAN single point with Bader charges (20 atoms, 160 k-points): 13 s on 16 vCPUs (AMD EPYC)."]}}